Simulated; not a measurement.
{"property": "how strain changes a point defect's energies", "host": "4H-SiC", "formula": "SiC", "defect": "Si on a site of C paired with an interstitial H", "symbol": "Si_C–H_i", "method": "Plane-wave PAW DFT, in a supercell of 160 sites with one k-point away from Γ, Gaussian smearing of 0.01 eV and no symmetry, at 0 K and without vibrations, dispersion or spin–orbit coupling. Each charge starts from its own lowest site, structure and spin, which a search of many sites, rebonded shapes and random moves had found in r²SCAN and HSE06, without strain and with an older build. HSE06 relaxed the atoms to 0.005 eV/Å without strain, and to 0.01 at each strain of the series. DD-r²SCAN and r²SCAN each moved the atoms again, without strain. Each method has its own lattice and elastic constants, and its cutoff's middle is 510 eV in HSE06, 570 eV in DD-r²SCAN and 570 eV in r²SCAN. DD-r²SCAN is a dielectric-dependent global hybrid on r²SCAN, whose 15.1% of exact exchange is the inverse of r²SCAN's optical permittivity. G₀W₀ gives only the slope of the host's gap, on r²SCAN's orbitals and lattice and among 6×6×2 k-points. Each relaxed cell was searched for lower electronic states. A strained one starts from the unstrained structure and magnetic order, so another form may come lower under strain. Dipoles come from the stress less the perfect supercell's, averaged over the defect's own symmetry. Charged formation energies have Kumagai and Oba's correction, with r²SCAN's static permittivity and its slope in the strain. Their dipoles take the band edge's own slope, in place of the program's estimated offset.", "known_error": "Against measurements, and as a share of their mean size, HSE06 missed the volumes of 12 dopants in Si, Ge, GaAs and diamond by 20% on average, the pressure shifts of 16 levels in Si, Ge, GaAs and InP by 19%, and the traceless dipoles of 6 defects in Si and diamond by 26%, with every clear sign right. Most of those levels' shifts are largely the band's own. No other host was checked, and so no oxide or nitride.", "definitions": "Strain and stress are positive in tension. The conventional cell's a lies along x and its b in the plane of x and y, and tensors are listed as xx, yy, zz, yz, xz and xy. The elastic dipole is minus the formation energy's slope in the strain, with the atoms' chemical potentials fixed. The relaxation volume is that energy's slope in the pressure, where 1 Å³ is 6.24 meV/GPa. It's the crystal's change of volume at a fixed number of sites. An atom's listed neighbours are only its nearest, and may leave out bonds that are over about a tenth longer. A charged defect's values depend on where its electrons go, and have the Fermi level tied to the valence band's top unless they name the conduction band. Where a strain splits either edge, dipoles and slopes take its mean, while the series takes the highest valence state and the lowest conduction one. Under biaxial strain the crystal is a film on the named plane with a free face, and under uniaxial stress a bar along the named direction with free sides, both by linear elasticity. Slopes are for the printed orientation under each equivalent plane or direction. The series takes at each sign the one that lowers the energy most, as if the defect could turn. Each charge is oriented and turned by itself, so the difference of two charges' printed slopes needn't be a level's. The values hold only for the printed form and its copies under the host's symmetry. Any form on an unlike site or along an unlike bond (basal instead of along c, or the reverse) wasn't strained, though it can lie close in energy and have slopes of the other sign.", "notes": [], "host_crystal": {"space_group": "P6_3mc", "a_b_c_Å": {"HSE06": [3.073, 3.073, 10.056], "DD-r²SCAN": [3.069, 3.069, 10.048], "r²SCAN": [3.078, 3.078, 10.077]}, "volume_per_atom_Å3": {"HSE06": 10.28, "DD-r²SCAN": 10.25, "r²SCAN": 10.33}, "bulk_modulus_GPa": {"HSE06": 232, "DD-r²SCAN": 235, "r²SCAN": 227}, "elastic_constants_in_HSE06_GPa": {"C11": 528, "C12": 115, "C13": 57, "C33": 577, "C44": 171, "C66": 207}, "band_gap_eV": {"HSE06": 3.15, "DD-r²SCAN": 3.51, "r²SCAN": 2.61}, "gap_under_pressure_meV_per_GPa": {"HSE06": 2.3, "DD-r²SCAN": 3.0, "r²SCAN": 2.3, "G₀W₀": 4.4}, "dipole_to_add_per_unit_charge_for_the_conduction_band_in_HSE06_eV": [-2.6, -2.6, 6.8, 0.0, 0.0, 0.0]}, "states": [{"charge": 1, "net_spin_μB": 0, "structure_in_HSE06": {"point_group_within_0.1_Å": "m", "in_words": "One H lies between the sites, with 1 Si at 1.48 Å. One Si has 1 H at 1.48 Å and 4 Si at 2.16 to 2.25 Å, and lies on a site of C, which in the perfect crystal has 4 neighbours at a mean 1.88 Å. The host's other largest moves are Si by 0.37 Å, Si by 0.32 Å and Si by 0.30 Å.", "nearest_atoms_Å": ["Si -0.52 -0.29 -0.44", "H 0.52 0.29 0.44", "Si 1.32 -1.30 0.37", "Si -0.47 1.80 0.37", "Si -0.41 -0.24 -2.60", "Si -2.23 -1.29 0.43"]}, "elastic_dipole_eV": {"HSE06": [23.3, 23.6, 21.3, -1.2, -2.1, -0.2], "DD-r²SCAN": [23.8, 24.0, 21.8, -1.2, -2.1, -0.2], "r²SCAN": [23.4, 23.7, 21.2, -1.2, -2.1, -0.2]}, "relaxation_volume_Å3": {"HSE06": 15.7, "DD-r²SCAN": 15.8, "r²SCAN": 16.1}, "relaxation_volume_with_the_Fermi_level_at_the_conduction_band_Å3": {"HSE06": 16.0, "DD-r²SCAN": 16.3, "r²SCAN": 16.4}, "slopes_of_the_formation_energy": {"meV_per_%_of_biaxial_strain": {"(0 0 1)": {"HSE06": -427, "DD-r²SCAN": -439, "r²SCAN": -433}}, "meV_per_%_of_strain_under_uniaxial_stress": {"[1 0 0], [1 1 0]": {"HSE06": -167, "DD-r²SCAN": -174, "r²SCAN": -172}, "[0 1 0]": {"HSE06": -172, "DD-r²SCAN": -178, "r²SCAN": -177}}}}, {"charge": -1, "net_spin_μB": 0, "structure_in_HSE06": {"point_group_within_0.1_Å": "m", "in_words": "One Si has 4 Si at 2.15 to 2.19 Å, and lies on a site of C, which in the perfect crystal has 4 neighbours at a mean 1.88 Å. The host's other largest moves are Si by 0.42 Å.", "nearest_atoms_Å": ["H 0.00 1.76 0.64", "Si 0.00 -1.76 -0.64", "Si 0.00 0.30 0.10", "Si -1.50 2.56 -0.02", "Si 1.50 2.58 -0.02", "Si 0.00 -1.86 -2.79", "Si -1.72 -2.86 0.04", "Si 1.73 -2.86 0.04"]}, "elastic_dipole_eV": {"HSE06": [24.2, 23.7, 31.0, -0.1, 0.0, 0.0], "DD-r²SCAN": [24.7, 24.1, 31.8, -0.1, 0.0, 0.0], "r²SCAN": [24.0, 23.4, 31.0, -0.1, 0.0, 0.0]}, "relaxation_volume_Å3": {"HSE06": 18.1, "DD-r²SCAN": 18.3, "r²SCAN": 18.5}, "relaxation_volume_with_the_Fermi_level_at_the_conduction_band_Å3": {"HSE06": 17.8, "DD-r²SCAN": 17.9, "r²SCAN": 18.1}, "slopes_of_the_formation_energy": {"meV_per_%_of_biaxial_strain": {"(0 0 1)": {"HSE06": -418, "DD-r²SCAN": -430, "r²SCAN": -419}}, "meV_per_%_of_strain_under_uniaxial_stress": {"[1 0 0]": {"HSE06": -168, "DD-r²SCAN": -175, "r²SCAN": -171}, "[1 1 0], [0 1 0]": {"HSE06": -164, "DD-r²SCAN": -170, "r²SCAN": -166}}}}], "levels": [{"transition": "(+1/-1)", "above_the_valence_band_eV": {"HSE06": 1.84, "DD-r²SCAN": 1.97, "r²SCAN": 1.45}, "growth_of_its_distance_from_the_valence_band_meV_per_GPa": {"HSE06": 8, "DD-r²SCAN": 8, "r²SCAN": 7}, "growth_of_its_distance_from_the_conduction_band_meV_per_GPa": {"HSE06": -6, "DD-r²SCAN": -5, "r²SCAN": -5}}], "agreement_of_the_methods": "Each of the defect's volumes and slopes has 3 methods. Of the 12 that aren't close to zero, they agree on every sign, and their range is a median 3% of the largest size. They agree on the order of the charges' volumes.", "series_in_HSE06": {"hydrostatic_pressure": {"volume_change_%": [-1.5, 0.0, 1.5], "pressure_GPa": [3.6, 0.0, -3.38], "band_gap_eV": [3.153, 3.146, 3.138], "charge_+1": {"change_in_formation_energy_meV": [344, 0, -336], "the_same_at_the_conduction_band_meV": [351, 0, -344], "mean_distance_from_H_to_its_1_nearest_Si_Å": [1.478, 1.48, 1.482], "mean_distance_from_Si_to_its_1_nearest_H_Å": [1.478, 1.48, 1.482]}, "charge_-1": {"change_in_formation_energy_meV": [400, 0, -391], "mean_distance_from_H_to_its_1_nearest_Si_Å": [1.557, 1.561, 1.565], "mean_distance_from_Si_to_its_4_nearest_Si_Å": [2.155, 2.164, 2.174]}, "(+1/-1)_above_the_valence_band_eV": [1.871, 1.815]}, "biaxial_strain_on_(0 0 1)": {"strain_%": [-2.0, -1.0, 0.0, 1.0, 2.0], "stress_GPa": [-13.7, -6.58, 0.0, 6.06, 11.62], "volume_change_per_unit_strain": 1.8, "band_gap_eV": [2.986, 3.073, 3.146, 3.145, 3.042], "rise_of_the_valence_top_beyond_its_mean_slope_meV": [13, 3, 0, 64, 161], "charge_+1": {"change_in_formation_energy_meV": [879, 433, 0, -361, -684], "the_same_at_the_conduction_band_meV": [719, 360, 0, -362, -788], "mean_distance_from_H_to_its_1_nearest_Si_Å": [1.474, 1.477, 1.48, 1.483, 1.486], "mean_distance_from_Si_to_its_1_nearest_H_Å": [1.474, 1.477, 1.48, 1.483, 1.486]}, "charge_-1": {"change_in_formation_energy_meV": [833, 418, 0, -479, -984], "mean_distance_from_H_to_its_1_nearest_Si_Å": [1.552, 1.557, 1.561, 1.565, 1.57], "mean_distance_from_Si_to_its_4_nearest_Si_Å": [2.141, 2.153, 2.164, 2.176, 2.188]}}, "uniaxial_stress_along_[1 0 0]_unless_another_is_named": {"strain_%": [-1.0, 0.0, 1.0], "stress_GPa": [-5.12, 0.0, 4.87], "volume_change_per_unit_strain": 0.71, "band_gap_eV": [3.04, 3.146, 3.069], "rise_of_the_valence_top_beyond_its_mean_slope_meV": [55, 0, 50], "charge_+1": {"direction": ["[1 0 0]", null, "[0 1 0]"], "change_in_formation_energy_meV": [220, 0, -122], "the_same_at_the_conduction_band_meV": [114, 0, -199], "mean_distance_from_H_to_its_1_nearest_Si_Å": [1.479, 1.48, 1.481], "mean_distance_from_Si_to_its_1_nearest_H_Å": [1.479, 1.48, 1.481]}, "charge_-1": {"direction": ["[1 1 0]", null, "[1 0 0]"], "change_in_formation_energy_meV": [107, 0, -220], "mean_distance_from_H_to_its_1_nearest_Si_Å": [1.557, 1.561, 1.556], "mean_distance_from_Si_to_its_4_nearest_Si_Å": [2.16, 2.164, 2.169]}}}, "run_times": ["HSE06 relaxation and search for lower states of the perfect supercell, in the DFT code (160 atoms): 21 s on one H100.", "HSE06 relaxation and search for lower states, in the DFT code, 2 runs (161 atoms): 23 s each on one H100.", "HSE06 relaxations and searches for lower states under strain of the perfect supercell, in the DFT code, 5 runs (160 atoms): 33 to 60 s each on one H200.", "HSE06 relaxations and searches for lower states under strain, in the DFT code, 2 runs (161 atoms): 129 to 136 s each on one H100.", "DD-r²SCAN relaxation and search for lower states of the perfect supercell, in the DFT code (160 atoms): 26 s on one H100.", "DD-r²SCAN relaxation and search for lower states, in the DFT code, 2 runs (161 atoms): 28 s each on one H100.", "r²SCAN relaxation and search for lower states of the perfect supercell, in the DFT code (160 atoms): 89 s on 8 vCPUs (AMD EPYC).", "r²SCAN relaxation and search for lower states, in the DFT code, 2 runs (161 atoms): 92 to 94 s each on 8 vCPUs (AMD EPYC 9755)."]}